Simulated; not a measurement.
{"formula": "Ba3ScRhO6", "space_group": "R-3c", "property": "lattice thermal conductivity", "of": {"temperature_K": 300}, "method": {"name": "the phonons' Boltzmann equation with three-phonon, four-phonon and isotope scattering, and wave-like tunnelling between branches, on forces from r²SCAN", "program": "The DFT code, phono3py 4.13 and FourPhonon 1.3, with our own scripts for the force constants", "known_error": "In our test of r²SCAN near 300 K on 44 crystals that are bonded in three dimensions, it lay typically 13% above single crystals' measured values and 50% above polycrystals', and one in ten was off by a factor of 2."}, "notes": ["The crystal is taken as perfectly ordered, and any mixing of its elements on one kind of site, as in a solid solution, would usually lower the conductivity, and greatly if their masses differ widely.", "The conductivity is a mean over directions, for the perfect lattice as it is at 0 K, whether or not that survives to this temperature.", "The force constants were fitted to the forces in 64 randomly displaced supercells, with Born charges found by perturbation theory with r²SCAN.", "The strongest bonds set the cubic forces' share, which says little of a loosely held atom.", "The carriers' medians are weighted by the heat that each mode carries, and that of the free path needn't be the product of the other two. These medians follow whichever modes still carry the heat, so more scattering can raise them.", "Branches are counted from the lowest at each wavevector.", "The phonons' mesh has 375 wavevectors, and a listed mode's share of the heat is that of all its equivalent wavevectors together. The modes nearest Γ also stand for the longer waves that the mesh misses, so their shares, and those of the lowest frequencies, depend on the mesh.", "Tunnelling between branches is in the conductivity, and is left out of the shares of the heat and of the medians.", "Wavevectors q are in the reciprocal axes of the conventional cell.", "The remaining notes are on the crystal's structure and ground state.", "In our tests on compounds of Rh, Ir, Pd, Pt or Au with oxygen or a halogen, the gap in r²SCAN was typically 30 to 50% narrower than HSE06's, which may itself be too wide."], "structure": {"cell": {"a": 10.203, "c": 11.256}, "sites": [["Ba", "18e", 0.3681, 0, 0.25], ["Sc", "6a", 0, 0, 0.25], ["Rh", "6b", 0, 0, 0], ["O", "36f", 0.0186, 0.1636, 0.3798]], "relaxed_in": "r²SCAN", "starting_structure": "a guess, made by putting other elements into another crystal's structure, and relaxing or resizing it with learned potentials"}, "values": {"conductivity_W_per_m_K": 6.1, "conductivity_by_axis_W_per_m_K": {"a": 4.6, "b": 4.6, "c": 9.1}, "isotopically_pure_conductivity_W_per_m_K": 6.1, "conductivity_in_100_nm_grains_W_per_m_K": 4.3, "conductivity_by_axis_within_one_100_nm_grain_W_per_m_K": {"a": 2.9, "b": 2.9, "c": 7.0}, "frequency_below_which_heat_is_carried_in_100_nm_grains_cm-1": {"50%": 82, "90%": 277}, "percent_of_heat_by_the_lowest_three_branches_in_100_nm_grains": 48, "lattice_thermal_diffusivity_mm2_per_s": 2.7, "isochoric_heat_capacity_MJ_per_m3_K": 2.25, "heat_carriers": {"median_free_path_nm": 30, "median_speed_km_per_s": 2.7, "median_lifetime_ps": 11, "percent_of_heat_capacity_that_carries_half_the_heat": 1.3}, "frequency_below_which_heat_is_carried_cm-1": {"50%": 63, "90%": 228}, "percent_of_heat_by_frequency_cm-1": {"0 to 50": 39, "50 to 100": 28, "100 to 150": 13, "150 to 200": 7, "200 to 250": 4, "250 to 300": 5, "over 300": 4}, "percent_of_heat_by_branch": {"1": 19, "2": 23, "3": 21, "4": 2, "5": 1, "6": 0, "7 to 66": 35}, "modes_that_carry_the_most_heat": [{"branch": 3, "at": "q = (1/5, 0, 0)", "equivalent_wavevectors": 6, "frequency_cm-1": 41, "speed_km_per_s": 5.3, "lifetime_ps": 33, "percent_of_heat": 6.1}, {"branch": 2, "at": "q = (1/5, 0, 0)", "equivalent_wavevectors": 6, "frequency_cm-1": 21, "speed_km_per_s": 2.9, "lifetime_ps": 58, "percent_of_heat": 3.1}, {"branch": 3, "at": "q = (0, 0, 1/5)", "equivalent_wavevectors": 2, "frequency_cm-1": 35, "speed_km_per_s": 5.7, "lifetime_ps": 53, "percent_of_heat": 3.0}, {"branch": 2, "at": "q = (1/5, 0, 1/5)", "equivalent_wavevectors": 6, "frequency_cm-1": 32, "speed_km_per_s": 3.2, "lifetime_ps": 47, "percent_of_heat": 2.6}, {"branch": 2, "at": "q = (0, 1/5, 1/5)", "equivalent_wavevectors": 6, "frequency_cm-1": 32, "speed_km_per_s": 3.2, "lifetime_ps": 45, "percent_of_heat": 2.4}, {"branch": 1, "at": "q = (1/5, 0, 0)", "equivalent_wavevectors": 6, "frequency_cm-1": 20, "speed_km_per_s": 2.7, "lifetime_ps": 51, "percent_of_heat": 2.4}, {"branch": 3, "at": "q = (0, 1/5, 1/5)", "equivalent_wavevectors": 6, "frequency_cm-1": 49, "speed_km_per_s": 4.8, "lifetime_ps": 19, "percent_of_heat": 2.4}, {"branch": 3, "at": "q = (1/5, 0, 1/5)", "equivalent_wavevectors": 6, "frequency_cm-1": 50, "speed_km_per_s": 4.9, "lifetime_ps": 18, "percent_of_heat": 2.3}], "heat_capacity_weighted_anharmonic_linewidth_percent_of_frequency": 1.5, "cubic_forces_at_classical_thermal_displacements_percent_of_harmonic": 15, "four_phonon_percent_of_heat_carrying_phonons_scattering": 4, "tunnelling_percent_of_conductivity": 6}, "ground_state": {"method": "r²SCAN", "program": "dft", "energy_above_hull_meV_per_atom": 0, "magnetic_order": "none"}, "notes_on_the_results": {"notes": ["The conductivity would be 4% higher without four-phonon scattering, and unchanged in the relaxation-time approximation.", "Our own correction for the longest sound waves, which phono3py's mesh samples poorly, gives 12% of the conductivity.", "The grains' walls are taken to scatter every phonon. The conductivity in grains includes 0.37 W/(m K) of tunnelling, which was calculated again with the walls' scattering added to the modes' widths. The values by axis within one grain include tunnelling.", "Tunnelling isn't calculated again for the mean values without four-phonon scattering and with one isotope of each element, but is held at 0.37 W/(m K).", "By the fitted force constants, the lowest optical mode at Γ is 85 cm⁻¹, moving the atoms mostly along c, with 99% of its kinetic energy on Ba; and the lowest mode of the waves that double the cell, at q = (1/2, 0, 1/2), is 62 cm⁻¹, moving the atoms mostly perpendicular to c, with 75% of its kinetic energy on Ba and 10% on O. A mode can be low because its atoms are heavy, so these shares needn't show which atom is held most loosely.", "A separate calculation of its harmonic spectrum, by frozen waves, found no imaginary mode at its own wavevectors."]}, "run_times": {"this_property": ["Drawing of randomly displaced supercells: 3 s on 4 vCPUs (AMD EPYC).", "r²SCAN single point, 68 runs: from 6 s (66 atoms, 4 k-points) to 35 s (110 atoms, 2×2×2 k-mesh) on 16 vCPUs (AMD EPYC), summing to 18 min.", "r²SCAN DFPT permittivity and Born charges with their ground state (22 atoms, 54 k-points, further k-points of its own for the field's response): 23 s on 16 vCPUs (AMD EPYC).", "phono3py and FourPhonon, phonon Boltzmann transport with three-phonon scattering and randomly sampled four-phonon processes, after a fit of force constants to given forces (22 atoms, 375 three-phonon q-points): 10 min on 16 vCPUs (Intel Xeon).", "Together these used 7.5 vCPU-hours."]}}